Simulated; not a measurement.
{"formula": "FrSH", "space_group": "I4/m", "property": "Bader charges", "method": {"name": "r²SCAN+rVV10, with Bader's analysis of the density", "program": "our DFT code", "known_error": "In our tests on over 100 crystals, our DFT code's and VASP's mean charges of an element differed by 0.01 e in the median, and by about 0.3 e at most, in perchlorates, where our DFT code's match a calculation with all the electrons."}, "notes": ["A Bader charge is not an oxidation state: in a salt it's usually smaller, and in an alloy it also counts how the atoms share the space.", "Our own script averages the atoms' charges, and gives any maximum of the density on a bond between two like atoms of a non-metal or metalloid to those atoms.", "The values leave out spin–orbit coupling.", "The remaining notes are on the crystal's structure and ground state.", "Nearly all the compounds of Fr from which the hull is built are copies of like elements' compounds, so a missing competing phase is likelier than usual.", "The gap in r²SCAN+rVV10 is typically 20 to 30% too narrow, by our tests."], "values": {"mean_charges_e": {"Fr": 0.82, "H": -0.07, "S": -0.75}, "mean_basin_volumes_Å3": {"Fr": 39.9, "H": 6.0, "S": 34.3}}, "structure": {"cell": {"a": 8.334, "c": 9.235}, "sites": [["Fr", "4d", 0, 0.5, 0.25], ["Fr", "4e", 0, 0, 0.2301], ["H", "8h", 0.2612, 0.4163, 0], ["S", "8h", 0.2538, 0.7398, 0]], "relaxed_in": "r²SCAN+rVV10", "starting_structure": "a guess, made by putting other elements into another crystal's structure, with its cell estimated from like compounds, by learned potentials and a fit to DFT's volumes"}, "ground_state": {"method": "r²SCAN+rVV10", "program": "our DFT code", "energy_above_hull_meV_per_atom": 0, "magnetic_order": "none"}, "run_times": {"this_property": ["Our DFT code, r²SCAN+rVV10 single point with Bader charges (12 atoms, 5×5×5 k-mesh): 26 s on 4 vCPUs (Intel Xeon)."]}}